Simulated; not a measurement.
{"material": "Im-3m Ta(110) on P6₃/mmc SrCuAs(11-20)", "family": "metals on semiconductors and insulators", "design": {"substrate": "SrCuAs", "film": "Ta", "fit": 1}, "method": "One abrupt interface between two stoichiometric slabs in vacuum, at 0 K, with the film strained to the substrate. Indices are on the axes of each space group's standard setting. Each crystal was relaxed beforehand in r²SCAN+rVV10 in VASP. The learned potential PET-MAD ranked its faces and endings, and with D3 chose the arrangement, and but for magnetic metals and some other magnets set the film's thinning and inner displacements and each slab's far face, which DFT holds as they are. r²SCAN+rVV10 in our DFT code (PAW, 480 eV, dipole correction) relaxed up to 6 Å on each side of the interface, and the same atoms of each slab alone, for up to three pairs of endings. The values are those of the pair with the highest work of separation less the cost of its two cuts, which is the potential's less what the bare slabs gain in DFT. Band edges are those of the unstrained bulk crystals in HSE06, plus any spin–orbit shift from r²SCAN in VASP, lined up by the atoms' potentials in each slab's middle, and followed to the interface along any field there.", "check_against_measurements": {"summary": "The barriers were compared with published measurements on 249 pairs, whatever face was measured and with a pair's two barriers related by its measured gap, and were 0.45 eV off for electrons and 0.53 for holes (root mean square), with the largest misses on wide gaps. Their differences between two substrates under one metal beat predicting none, though for electrons only narrowly without the gaps of over 5 eV, but those between two metals on one substrate didn't: they were 0.44 eV off against 0.38, though 70% of those measured at 0.2 eV or more had the right sign. The works were compared with those of 62 pairs, mostly from liquid drops on ceramics or glass and then raised by 28% (the median by which the solid metals' calculated surface energies exceed their liquids' measured surface tensions), and were 0.76 J/m² too high on average, most of all on nitrides, SiC and diamond, and their differences were worse than predicting none (1.04 against 0.54 J/m²). The dipole is unchecked. Where two metals' barriers were calculated to differ by 0.65 eV or more, the measured difference was typically a third of that, so a ranking of metals is the calculation's, and may not hold in real contacts. The 25 electron barriers that were calculated at 0.6 eV or less, with 1.5 eV or more for holes, were 0.5 eV too low on average. About a fifth of the library was added after this comparison: most of its magnets, ordered alloys and semimetals, every crystal of over 24 atoms, and those with Pr, Nd or a noble gas. Eleven electron barriers with those metals, seven of them Cr's, were then 0.77 eV off, or 0.43 without Cr on BN, which was 2.2 eV too low. Three more were stopped unfinished.", "properties": {"electron barrier": {"bar": "missed, with an error in a change of substrate of 0.63 eV, against a bar of 0.40 and 1.31 for predicting no change", "least_change_taken_as_resolved": "0.65 eV"}, "hole barrier": {"bar": "missed, with an error in a change of substrate of 0.80 eV, against a bar of 0.40 and 1.71 for predicting no change", "least_change_taken_as_resolved": "0.8 eV"}}, "failed": {"a barrier's change between two metals on one substrate": "an error of 0.44 eV, against a bar of 0.40 and 0.38 for predicting no change", "work of separation": "an error in a change of 1.04 J/m², against a bar of 0.45 and 0.54 for predicting no change"}}, "known_limit": "Against measurements of liquid metals on crystals with a gap, this method's works of separation did worse than predicting no change. They are those of ideal, clean faces, and can be many times the measured ones, above all on diamond, SiC and nitrides.", "warnings": ["Nothing tests how far the two crystals would react in time, or whether this interface could be grown. Other faces, endings or oxygen contents can give very different values."], "caution": "Some of these results are doubtful; see the notes after them.", "substrate": {"formula": "SrCuAs", "space_group": "P6_3/mmc", "lattice_lengths_A": [4.242, 4.242, 8.512], "face": "(11-20)", "cells_in_the_ending": 1, "outer_planes_before_relaxing": "Sr₂Cu₂As₂, Sr₂Cu₂As₂ at 2.1 Å", "on_the_relaxed_bare_face": "each element's outermost atom lies at a depth of 0.0 Å for As, 0.0 Å for Sr and 0.3 Å for Cu", "hse06_gap_eV": 0.52, "r2scan_rvv10_gap_without_spin_orbit_coupling_eV": 0.11, "spin_orbit_coupling_included": true, "bare_ionisation_energy_eV": 3.35, "bare_electron_affinity_eV": 2.83}, "film": {"formula": "Ta", "space_group": "Im-3m", "lattice_lengths_A": [3.294, 3.294, 3.294], "face": "(110)", "cells_in_the_ending": 1, "outer_planes_before_relaxing": "Ta, Ta at 2.3 Å", "note": "The lattice lengths are the unstrained crystal's, and the bare levels the strained film's.", "bare_work_function_eV": 4.92}, "fit": "8 cells of Ta(110) on 1 of SrCuAs(11-20), with [3-31] along [1-100], in 62.5 Å² and 106 atoms; the film is strained by +3.6% and −1.7% in the plane and −1.0% along its normal", "values": {"electron_barrier_eV": 0.27, "hole_barrier_eV": 0.25, "work_of_separation_J_per_m2": 2.5, "shortest_distance_across_A": 2.52, "interface_dipole_eV": 1.82}, "standard_errors": {"electron_barrier_eV": 0.2, "hole_barrier_eV": 0.2, "interface_dipole_eV": 0.2}, "definitions": {"electron_barrier_eV": "The substrate's conduction edge less the Fermi level.", "hole_barrier_eV": "The Fermi level less the substrate's valence edge.", "work_of_separation_J_per_m2": "The energy to part the interface into two relaxed slabs, with the film still strained.", "shortest_distance_across_A": "The shortest distance between an atom of the substrate and one of the film.", "interface_dipole_eV": "How far joining raises the film's levels against the substrate's, from where a common vacuum level puts them.", "standard_errors": "Rough allowances for tied endings, a field in a slab, charge in r²SCAN's bands or a semimetal's gap on the k-mesh. They aren't statistical, and leave out the method's own error."}, "search": ["the learned potential PET-MAD, with D3's dispersion, relaxed 32 placings, and has a work of separation of 2.63 J/m² for this one", "SrCuAs ends, before relaxing and in one cell of its face, in Sr₂Cu₂As₂, Sr₂Cu₂As₂ at 2.1 Å"], "other_endings": [], "bonding": "shortest distance across 2.52 Å (Ta–Cu, the film's atom first); contacts within 1.17 times their covalent radii and 0.7 Å of both atoms' shortest: Ta–Cu 9.6 per nm² at 2.52–3.11 Å, Ta–As 11.2 per nm² at 2.62–3.21 Å, Ta–Sr 6.4 per nm² at 3.14–3.38 Å", "structure": {"cell_A": [[7.347, 0.0, 0.0], [0.0, 8.512, 0.0], [0.0, 0.0, 46.08]], "symbols": "Sr Sr Cu Cu As As Sr Sr Cu Cu As As Sr Sr Cu Cu As As Sr Sr Cu Cu As As Sr Sr Cu Cu As As Sr Sr Cu Cu As As Sr Sr Cu Cu As As Sr Sr Cu Cu As As Sr Sr Cu Cu As As Sr Sr Cu Cu As As Sr Sr Cu Cu As As Ta Ta Ta Ta Ta Ta Ta Ta Ta Ta Ta Ta Ta Ta Ta Ta Ta Ta Ta Ta Ta Ta Ta Ta Ta Ta Ta Ta Ta Ta Ta Ta Ta Ta Ta Ta Ta Ta Ta Ta", "substrate_atoms": 66, "positions_from_the_learned_potential_A": [[0.0, 8.51, 6.79], [0.0, 4.26, 6.79], [4.59, 2.13, 7.12], [2.76, 6.38, 7.11], [5.05, 6.38, 6.75], [2.3, 2.12, 6.75], [3.67, 8.51, 8.92], [3.67, 4.25, 8.92], [1.27, 2.13, 8.91], [6.08, 6.39, 8.91], [1.18, 6.38, 8.88], [6.16, 2.13, 8.88], [7.35, 8.51, 11.03], [0.0, 4.25, 11.03], [4.89, 2.13, 11.02], [2.45, 6.38, 11.02], [4.91, 6.38, 11.04], [2.44, 2.13, 11.04], [3.67, 0.0, 13.13], [3.67, 4.26, 13.13], [1.22, 2.13, 13.13], [6.12, 6.38, 13.13], [1.22, 6.38, 13.13], [6.12, 2.13, 13.13], [7.35, 0.0, 15.25], [7.35, 4.26, 15.25], [4.9, 2.13, 15.25], [2.45, 6.38, 15.25], [4.9, 6.38, 15.25], [2.45, 2.13, 15.25], [3.67, 0.0, 17.37], [3.67, 4.26, 17.37], [1.22, 2.13, 17.37], [6.12, 6.38, 17.37], [1.22, 6.38, 17.37], [6.12, 2.13, 17.37], [7.35, 0.0, 19.49], [7.35, 4.26, 19.49], [4.9, 2.13, 19.49], [2.45, 6.38, 19.49], [4.9, 6.38, 19.49], [2.45, 2.13, 19.49], [3.67, 0.0, 21.61], [3.67, 4.26, 21.61], [1.22, 2.13, 21.61], [6.12, 6.38, 21.61], [1.22, 6.38, 21.61], [6.12, 2.13, 21.61], [0.01, 0.0, 23.64], [7.34, 4.26, 23.65], [4.86, 2.13, 23.7], [2.48, 6.37, 23.7], [4.88, 6.38, 23.74], [2.46, 2.13, 23.75], [3.67, 0.04, 26.07], [3.67, 4.24, 26.09], [1.23, 2.19, 25.76], [6.1, 6.46, 25.74], [1.28, 6.33, 25.74], [6.09, 2.11, 25.74], [0.12, 8.51, 27.45], [7.18, 4.31, 27.49], [5.29, 2.02, 28.09], [2.11, 6.11, 28.11], [5.15, 6.64, 28.15], [2.12, 2.28, 28.17], [6.62, 3.01, 39.33], [7.08, 4.61, 37.15], [6.62, 3.01, 34.8], [7.08, 4.62, 32.48], [6.6, 2.95, 30.32], [2.03, 4.07, 39.33], [2.48, 5.67, 37.15], [2.03, 4.08, 34.8], [2.49, 5.68, 32.47], [2.01, 4.13, 30.14], [4.78, 5.14, 39.33], [5.24, 6.73, 37.15], [4.78, 5.14, 34.8], [5.23, 6.73, 32.43], [4.76, 5.04, 30.18], [0.19, 6.2, 39.33], [0.65, 7.8, 37.15], [0.19, 6.2, 34.8], [0.64, 7.78, 32.5], [0.19, 6.26, 30.24], [2.95, 7.26, 39.33], [3.4, 0.35, 37.15], [2.94, 7.27, 34.8], [3.4, 0.34, 32.47], [2.97, 7.26, 30.21], [5.7, 8.33, 39.33], [6.16, 1.41, 37.15], [5.7, 8.33, 34.8], [6.15, 1.41, 32.5], [5.66, 8.4, 30.17], [1.11, 0.88, 39.33], [1.57, 2.48, 37.15], [1.11, 0.88, 34.8], [1.58, 2.5, 32.45], [1.14, 0.87, 30.28], [3.86, 1.94, 39.33], [4.32, 3.54, 37.15], [3.86, 1.95, 34.8], [4.32, 3.55, 32.51], [3.87, 1.99, 30.21]], "relaxed_positions_A": [[0.0, 8.51, 6.79], [0.0, 4.26, 6.79], [4.59, 2.13, 7.12], [2.76, 6.38, 7.11], [5.05, 6.38, 6.75], [2.3, 2.12, 6.75], [3.67, 8.51, 8.92], [3.67, 4.25, 8.92], [1.27, 2.13, 8.91], [6.08, 6.39, 8.91], [1.18, 6.38, 8.88], [6.16, 2.13, 8.88], [7.35, 8.51, 11.03], [0.0, 4.25, 11.03], [4.89, 2.13, 11.02], [2.45, 6.38, 11.02], [4.91, 6.38, 11.04], [2.44, 2.13, 11.04], [3.67, 0.0, 13.13], [3.67, 4.26, 13.13], [1.22, 2.13, 13.13], [6.12, 6.38, 13.13], [1.22, 6.38, 13.13], [6.12, 2.13, 13.13], [7.35, 0.0, 15.25], [7.35, 4.26, 15.25], [4.9, 2.13, 15.25], [2.45, 6.38, 15.25], [4.9, 6.38, 15.25], [2.45, 2.13, 15.25], [3.67, 0.0, 17.37], [3.67, 4.26, 17.37], [1.22, 2.13, 17.37], [6.12, 6.38, 17.37], [1.22, 6.38, 17.37], [6.12, 2.13, 17.37], [7.35, 0.0, 19.49], [7.35, 4.26, 19.49], [4.9, 2.13, 19.49], [2.45, 6.38, 19.49], [4.9, 6.38, 19.49], [2.45, 2.13, 19.49], [3.67, 0.0, 21.61], [3.67, 4.26, 21.61], [1.22, 2.13, 21.61], [6.12, 6.38, 21.61], [1.22, 6.38, 21.61], [6.12, 2.13, 21.61], [0.0, 0.01, 23.66], [7.34, 4.27, 23.66], [4.85, 2.14, 23.69], [2.48, 6.38, 23.7], [4.87, 6.39, 23.73], [2.46, 2.13, 23.74], [3.65, 0.06, 26.17], [3.66, 4.25, 26.14], [1.23, 2.19, 25.77], [6.07, 6.46, 25.76], [1.28, 6.36, 25.74], [6.07, 2.13, 25.72], [0.07, 8.53, 27.45], [7.19, 4.32, 27.49], [5.27, 2.12, 28.1], [2.09, 6.15, 28.12], [5.14, 6.63, 28.19], [2.08, 2.25, 28.2], [6.64, 2.98, 39.34], [7.09, 4.58, 37.16], [6.63, 2.99, 34.82], [7.11, 4.59, 32.5], [6.69, 2.9, 30.32], [2.04, 4.05, 39.34], [2.5, 5.65, 37.16], [2.04, 4.05, 34.82], [2.52, 5.65, 32.5], [2.04, 4.12, 30.18], [4.8, 5.11, 39.34], [5.26, 6.71, 37.16], [4.8, 5.12, 34.82], [5.25, 6.7, 32.49], [4.79, 4.98, 30.2], [0.21, 6.18, 39.34], [0.66, 7.78, 37.16], [0.21, 6.18, 34.82], [0.66, 7.74, 32.52], [0.23, 6.24, 30.24], [2.96, 7.24, 39.34], [3.42, 0.33, 37.16], [2.96, 7.24, 34.82], [3.43, 0.32, 32.5], [3.0, 7.21, 30.23], [5.72, 8.3, 39.34], [6.17, 1.39, 37.16], [5.72, 8.31, 34.82], [6.2, 1.4, 32.53], [5.69, 8.39, 30.23], [1.13, 0.86, 39.34], [1.58, 2.46, 37.16], [1.12, 0.86, 34.82], [1.61, 2.46, 32.5], [1.16, 0.77, 30.3], [3.88, 1.92, 39.34], [4.34, 3.52, 37.16], [3.88, 1.92, 34.82], [4.34, 3.52, 32.53], [3.91, 1.98, 30.23]], "largest_force_eV_per_A": 0.048}, "notes_on_the_results": {"warnings": ["The Fermi level has reached r²SCAN's own valence band, whose carriers hold it back, so the barriers are less sure. The edges are read just behind the relaxed atoms.", "The crystals have begun to react or mix, and the values include that. These atoms have lost at least half of their shortest bonds to their own crystal, and are bonded to the other: 1 Cu of SrCuAs (from As to Ta) and 1 As of SrCuAs (from Cu to Ta)."]}, "run_times": ["structure search with the learned potential PET-MAD and D3 (106 atoms): 127 s on 16 vCPUs (AMD EPYC).", "r²SCAN+rVV10 potentials and edges of a bulk crystal in our DFT code (6 atoms): 8 s on 16 vCPUs (AMD EPYC).", "HSE06 band edges of a bulk crystal in our DFT code (6 atoms): 10 s on 16 vCPUs (AMD EPYC).", "r²SCAN+rVV10 relaxation of a slab in our DFT code, 3 runs (40 to 106 atoms): 48 to 250 s each on 16 vCPUs (AMD EPYC, Intel Xeon).", "r²SCAN+rVV10 single point of a slab in our DFT code, 3 runs (40 to 106 atoms): 39 to 542 s each on 16 vCPUs (AMD EPYC, Intel Xeon)."]}